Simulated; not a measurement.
{"series": "Wet etching of Ge(SiH₃)(OH)₂–SiH₃ by OH⁻", "what_changes": "the number of explicit waters", "about": "These values are gathered from the members' own records, and the series may have further members that aren't given here. A pair of members is compared in the methods that have both. The methods disagree on it if two put it in opposite orders, each by more than any stated margin, and it's otherwise too close to tell if one is within that margin. Signs are counted likewise. A percentage is null where the mean size is within the margin. Agreement between methods doesn't show that they're right.", "quantities": [{"quantity": "the free-energy barrier at 25 °C, in kJ/mol, as the largest rise from the separate reactants, their complex or an intermediate", "methods_and_checks": ["Each cluster is a free molecule, whose name gives the bond that breaks after a dash, or as atoms 1 and 2 of its SMILES, and one step's rate isn't a film's etch rate. The functionals' values are def2-TZVPD single points by PySCF 2.15.1, in SMD water unless another continuum is named, on B3LYP-D4's structures, which a learned potential proposed, and with B3LYP-D4's vibrations. Any CCSD(T) is Psi4 1.11's DLPNO, with MP2's correction to the basis limit and ωB97M-V's solvation. The separate reactants are the cluster alone, and the etchant with its waters, each at 1 mol/L but for water, which is pure. Every method's barrier is along the path whose top is the lowest found by ωB97M-V, though it may start from a minimum beside that path, and every method's highest free energy is on that same path, which needn't be the lowest by the other methods. These calculations missed their check against measurements. ωB97M-V's barriers are 13 kJ/mol (17%) off on average for molecules in water, and order 49 of 53 clearly different pairs rightly, but its differences are about as far off as the measured ones are large. Against films' etch rates it's 27 kJ/mol (30%) off for Si, Ge and their compounds, and 44 (54%) too low for metals' oxides. It orders only 24 of 35 clear pairs of films rightly, and wrongly makes nitride faster than silica in dilute HF, and Ge slower than Si in H₂O₂.", {"for": ["no further water molecules", "1 further water molecule"], "about": "The continuum alone hydrates a small ion too weakly, so with few waters the separate reactants lie too high, by tens of kJ/mol where there are none, and the levels above them are too low. The barrier can still be much higher, with so little water to carry a proton or hydrate the group that leaves."}, "Water's own path also runs in such a bath, so a barrier above water's doesn't mean that this etchant slows the step."], "members": [{"member": "no further water molecules", "note": "Associative.", "ωB97M-V": 51.8, "PBE0-D3(BJ)": 53.5, "r²SCAN-D4": 47.7, "LC-ωPBE-D3(BJ)": 58.7, "CCSD(T)": 61.2, "ωB97M-V in C-PCM": 43.3}, {"member": "1 further water molecule", "note": "Associative.", "ωB97M-V": 59.1, "PBE0-D3(BJ)": 65.0, "r²SCAN-D4": 69.1, "LC-ωPBE-D3(BJ)": 72.4, "CCSD(T)": 71.0, "ωB97M-V in C-PCM": 51.2}, {"member": "2 further water molecules", "note": "Associative.", "ωB97M-V": 64.2, "PBE0-D3(BJ)": 61.4, "r²SCAN-D4": 60.4, "LC-ωPBE-D3(BJ)": 74.8, "ωB97M-V in C-PCM": 50.7}, {"member": "3 further water molecules", "note": "Associative.", "ωB97M-V": 77.1, "PBE0-D3(BJ)": 74.6, "r²SCAN-D4": 71.3, "LC-ωPBE-D3(BJ)": 89.6, "CCSD(T)": 81.8, "ωB97M-V in C-PCM": 67.3}, {"member": "4 further water molecules", "note": "Associative.", "ωB97M-V": 76.9, "PBE0-D3(BJ)": 76.9, "r²SCAN-D4": 78.8, "LC-ωPBE-D3(BJ)": 95.4, "ωB97M-V in C-PCM": 64.4}, {"member": "6 further water molecules", "note": "Associative.", "ωB97M-V": 76.6, "PBE0-D3(BJ)": 77.0, "r²SCAN-D4": 78.0, "LC-ωPBE-D3(BJ)": 95.1, "ωB97M-V in C-PCM": 65.5}], "agreement": {"margin": 4.0, "all methods": {"on_each_member's_sign": {"agree": 6, "disagree": 0}, "on_each_pair's_order": {"agree": 10, "disagree": 1, "too_close_to_tell": 4}}, "PBE0-D3(BJ) against ωB97M-V": {"on_each_member's_sign": {"agree": 6, "disagree": 0}, "on_each_pair's_order": {"agree": 11, "disagree": 0, "too_close_to_tell": 4}, "mean_difference": 0.45, "mean_absolute_difference_as_percent_of_the_mean_size": 3.3, "mean_absolute_difference_in_changes_between_members_as_percent_of_their_mean_size": 29.4}, "r²SCAN-D4 against ωB97M-V": {"on_each_member's_sign": {"agree": 6, "disagree": 0}, "on_each_pair's_order": {"agree": 10, "disagree": 1, "too_close_to_tell": 4}, "mean_difference": -0.0667, "mean_absolute_difference_as_percent_of_the_mean_size": 6.7, "mean_absolute_difference_in_changes_between_members_as_percent_of_their_mean_size": 53.1}, "LC-ωPBE-D3(BJ) against ωB97M-V": {"on_each_member's_sign": {"agree": 6, "disagree": 0}, "on_each_pair's_order": {"agree": 11, "disagree": 0, "too_close_to_tell": 4}, "mean_difference": 13.4, "mean_absolute_difference_as_percent_of_the_mean_size": 19.8, "mean_absolute_difference_in_changes_between_members_as_percent_of_their_mean_size": 42.9}, "ωB97M-V in C-PCM against ωB97M-V": {"on_each_member's_sign": {"agree": 6, "disagree": 0}, "on_each_pair's_order": {"agree": 11, "disagree": 0, "too_close_to_tell": 4}, "mean_difference": -10.5, "mean_absolute_difference_as_percent_of_the_mean_size": 15.6, "mean_absolute_difference_in_changes_between_members_as_percent_of_their_mean_size": 21.5}, "CCSD(T) against ωB97M-V": {"on_each_member's_sign": {"agree": 3, "disagree": 0}, "on_each_pair's_order": {"agree": 3, "disagree": 0}, "mean_difference": 8.67, "mean_absolute_difference_as_percent_of_the_mean_size": 13.8, "mean_absolute_difference_in_changes_between_members_as_percent_of_their_mean_size": 28.5}}}, {"quantity": "the path's highest free energy above the separate reactants at 25 °C, in kJ/mol", "methods_and_checks": ["Each cluster is a free molecule, whose name gives the bond that breaks after a dash, or as atoms 1 and 2 of its SMILES, and one step's rate isn't a film's etch rate. The functionals' values are def2-TZVPD single points by PySCF 2.15.1, in SMD water unless another continuum is named, on B3LYP-D4's structures, which a learned potential proposed, and with B3LYP-D4's vibrations. Any CCSD(T) is Psi4 1.11's DLPNO, with MP2's correction to the basis limit and ωB97M-V's solvation. The separate reactants are the cluster alone, and the etchant with its waters, each at 1 mol/L but for water, which is pure. Every method's barrier is along the path whose top is the lowest found by ωB97M-V, though it may start from a minimum beside that path, and every method's highest free energy is on that same path, which needn't be the lowest by the other methods. These calculations missed their check against measurements. ωB97M-V's barriers are 13 kJ/mol (17%) off on average for molecules in water, and order 49 of 53 clearly different pairs rightly, but its differences are about as far off as the measured ones are large. Against films' etch rates it's 27 kJ/mol (30%) off for Si, Ge and their compounds, and 44 (54%) too low for metals' oxides. It orders only 24 of 35 clear pairs of films rightly, and wrongly makes nitride faster than silica in dilute HF, and Ge slower than Si in H₂O₂.", {"for": ["no further water molecules", "1 further water molecule"], "about": "The continuum alone hydrates a small ion too weakly, so with few waters the separate reactants lie too high, by tens of kJ/mol where there are none, and the levels above them are too low. The barrier can still be much higher, with so little water to carry a proton or hydrate the group that leaves."}, "Water's own path also runs in such a bath, so a barrier above water's doesn't mean that this etchant slows the step."], "members": [{"member": "no further water molecules", "ωB97M-V": 27.0, "PBE0-D3(BJ)": 21.2, "r²SCAN-D4": 8.9, "LC-ωPBE-D3(BJ)": 35.0, "CCSD(T)": 31.0, "ωB97M-V in C-PCM": -0.9}, {"member": "1 further water molecule", "ωB97M-V": 50.1, "PBE0-D3(BJ)": 50.8, "r²SCAN-D4": 50.4, "LC-ωPBE-D3(BJ)": 64.1, "CCSD(T)": 56.7, "ωB97M-V in C-PCM": 29.1}, {"member": "2 further water molecules", "ωB97M-V": 64.2, "PBE0-D3(BJ)": 61.4, "r²SCAN-D4": 58.3, "LC-ωPBE-D3(BJ)": 74.8, "ωB97M-V in C-PCM": 49.5}, {"member": "3 further water molecules", "ωB97M-V": 77.1, "PBE0-D3(BJ)": 74.6, "r²SCAN-D4": 71.3, "LC-ωPBE-D3(BJ)": 89.6, "CCSD(T)": 81.8, "ωB97M-V in C-PCM": 67.3}, {"member": "4 further water molecules", "ωB97M-V": 76.9, "PBE0-D3(BJ)": 76.9, "r²SCAN-D4": 78.1, "LC-ωPBE-D3(BJ)": 95.4, "ωB97M-V in C-PCM": 64.4}, {"member": "6 further water molecules", "ωB97M-V": 76.6, "PBE0-D3(BJ)": 77.0, "r²SCAN-D4": 75.6, "LC-ωPBE-D3(BJ)": 95.1, "ωB97M-V in C-PCM": 65.5}], "agreement": {"margin": 4.0, "all methods": {"on_each_member's_sign": {"agree": 5, "disagree": 0, "too_close_to_tell": 1}, "on_each_pair's_order": {"agree": 12, "disagree": 0, "too_close_to_tell": 3}}, "PBE0-D3(BJ) against ωB97M-V": {"on_each_member's_sign": {"agree": 6, "disagree": 0}, "on_each_pair's_order": {"agree": 12, "disagree": 0, "too_close_to_tell": 3}, "mean_difference": -1.67, "mean_absolute_difference_as_percent_of_the_mean_size": 3.3, "mean_absolute_difference_in_changes_between_members_as_percent_of_their_mean_size": 13.0}, "r²SCAN-D4 against ωB97M-V": {"on_each_member's_sign": {"agree": 6, "disagree": 0}, "on_each_pair's_order": {"agree": 12, "disagree": 0, "too_close_to_tell": 3}, "mean_difference": -4.88, "mean_absolute_difference_as_percent_of_the_mean_size": 8.7, "mean_absolute_difference_in_changes_between_members_as_percent_of_their_mean_size": 34.9}, "LC-ωPBE-D3(BJ) against ωB97M-V": {"on_each_member's_sign": {"agree": 6, "disagree": 0}, "on_each_pair's_order": {"agree": 12, "disagree": 0, "too_close_to_tell": 3}, "mean_difference": 13.7, "mean_absolute_difference_as_percent_of_the_mean_size": 22.1, "mean_absolute_difference_in_changes_between_members_as_percent_of_their_mean_size": 22.6}, "ωB97M-V in C-PCM against ωB97M-V": {"on_each_member's_sign": {"agree": 5, "disagree": 0, "too_close_to_tell": 1}, "on_each_pair's_order": {"agree": 12, "disagree": 0, "too_close_to_tell": 3}, "mean_difference": -16.2, "mean_absolute_difference_as_percent_of_the_mean_size": 26.1, "mean_absolute_difference_in_changes_between_members_as_percent_of_their_mean_size": 35.7}, "CCSD(T) against ωB97M-V": {"on_each_member's_sign": {"agree": 3, "disagree": 0}, "on_each_pair's_order": {"agree": 3, "disagree": 0}, "mean_difference": 5.1, "mean_absolute_difference_as_percent_of_the_mean_size": 9.9, "mean_absolute_difference_in_changes_between_members_as_percent_of_their_mean_size": 5.2}}}]}